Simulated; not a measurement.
{"formula": "Ti4VIr3", "space_group": "I4/mmm", "property": "magnetic ground state among collinear orders", "method": {"name": "r²SCAN", "program": "dft", "known_error": "On metals of V to Ni other than oxides and halides in our tests, it told rightly whether a magnet has a net moment or is an antiferromagnet in 82 of 96, made strong magnets' net moments 14% too large on average, and gave moments to 13 of 22 that have no magnetic order. Its competing phases and elements may have used any of our builds. Put on one zero, their energies agreed within 0.13 meV per atom in nine of ten, but about one magnetic run in fifty ended in another state."}, "notes": ["The moments are spins alone, and a site's is that within a sphere whose radius is about 0.4 of its atom's shortest bond.", "The values with spin–orbit coupling rest on a further run, with no atom moved and the spins started along c. All the others leave it out.", "Plain r²SCAN's moments in the antiferromagnetic metals that we tested were about right where the measured ones are large, but 1 to 2 μB too high where those are about 2 μB or less. Plain r²SCAN also gives moments, small or large, to many metals that have no magnetic order."], "caution": "Some of these results are doubtful; see the notes after them.", "structure": {"cell": {"a": 4.358, "c": 12.356}, "sites": [["Ti", "8g", 0, 0.5, 0.1217], ["V", "2a", 0, 0, 0], ["Ir", "2b", 0, 0, 0.5], ["Ir", "4e", 0, 0, 0.2507]], "relaxed_in": "r²SCAN", "starting_structure": "a guess, made by putting other elements into another crystal's structure, and relaxing or resizing it with learned potentials"}, "values": {"magnetic_order": "antiferromagnetic", "kind_of_order_is_decided_in_this_method": false, "net_moment_μB_per_formula_unit": 0.0, "site_moments_μB": {"Ti": [0.05, -0.05], "V": [0.39, -0.39]}, "with_spin_orbit": {"sizes_of_spin_moments_μB": {"V": 0.39}}, "without_it_on_the_same_k_points": {"sizes_of_spin_moments_μB": {"V": 0.36}}, "list_of_orders": [{"order": "parallel spins", "energy_meV_per_magnetic_atom": 0}, {"order": "the ground state's order (spins opposed in all of the V–V pairs at 6.90 Å)", "energy_meV_per_magnetic_atom": 0.1}, {"order": "no moments", "energy_meV_per_magnetic_atom": 2.0}]}, "ground_state": {"method": "r²SCAN", "program": "dft", "energy_above_hull_meV_per_atom": 4}, "notes_on_the_results": {"notes": ["By their coarse meshes of k-points, the list's energies can be several meV off.", "The magnetic order is undecided, since the lowest states are too close to rank with confidence. The values are for one of them. Spins are parallel out to 6.16 Å, and opposed in all of the V–V pairs at 6.90 Å and in none at 8.72 Å. The spins form alternating (001) layers, 6.2 Å apart. DFT often gives a metal weak moments that the real one lacks, so this one's may not be real.", "This is the lowest state found from five collinear starts. The list's distances and energies, per V, are from rougher runs with fewer k-points, on the structure relaxed from parallel spins. With the full k-points, and relaxed only where that promised a gain, this state lies 1.2 meV per V below parallel spins. Relaxing this order promised next to no gain, so its structure is the one to which the parallel start relaxed."]}}